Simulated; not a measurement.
{"material": "Pbcm CaNb₂O₄(010) on P4₂/mnm MnF₂(101)", "family": "junctions of semiconductors and insulators", "design": {"substrate": "MnF2", "film": "CaNb2O4", "fit": 1}, "method": "One abrupt interface between two stoichiometric slabs in vacuum, at 0 K, with the film strained to the substrate. Indices are on the axes of each space group's standard setting. Each crystal was relaxed beforehand in r²SCAN+rVV10 in VASP. The learned potential PET-MAD ranked its faces and endings, and with D3 chose the arrangement, and but for magnetic metals and some other magnets set the film's thinning and inner displacements and each slab's far face, which DFT holds as they are. r²SCAN+rVV10 in our DFT code (PAW, 480 eV, dipole correction) relaxed up to 6 Å on each side of the interface, and the same atoms of each slab alone, for up to three pairs of endings. The values are those of the pair with the highest work of separation less the cost of its two cuts, which is the potential's less what the bare slabs gain in DFT. Band edges are those of the unstrained bulk crystals in HSE06, plus any spin–orbit shift from r²SCAN in VASP, lined up by the atoms' potentials in each slab's middle, and followed to the interface along any field there.", "check_against_measurements": {"summary": "The valence offsets were compared with published measurements on 103 pairs, whatever face was measured, and the conduction offsets on 40, many of them derived from measured gaps. They were 0.91 and 0.93 eV off (root mean square). Half of the valence offsets were within 0.38 eV, but 19 missed by over 1 eV, and the worst by 3.9 eV. Sorted afterwards, those with a face that is said to be made neutral by a partly filled plane, or with a warning of a field, did no better than predicting no change, and those with a gap of over 6 eV were about 1.2 eV off. The work and the dipole are unchecked. About a fifth of the library was added after this comparison: most of its magnets, ordered alloys and semimetals, every crystal of over 24 atoms, and those with Pr, Nd or a noble gas.", "properties": {"valence offset": {"bar": "missed, with a mean error in a change of 0.92 eV, against a bar of 0.35 and 1.76 for predicting no change", "least_change_taken_as_resolved": "0.95 eV"}, "conduction offset": {"bar": "missed, with a mean error in a change of 0.70 eV, against a bar of 0.35 and 1.42 for predicting no change", "least_change_taken_as_resolved": "0.95 eV"}}}, "warnings": ["HSE06 can miss a magnet's gap by over 1 eV. It makes those of iron(III)'s and chromium(III)'s oxides too wide, and those of manganese(II)'s compounds too narrow.", "Only those faces of CaNb₂O₄ that have small cells were tried, so it may have one of lower energy.", "Nothing tests how far the two crystals would react in time, or whether this interface could be grown. Other faces, endings or oxygen contents can give very different values."], "caution": "Some of these results are doubtful; see the notes after them.", "substrate": {"formula": "MnF2", "space_group": "P4_2/mnm", "lattice_lengths_A": [4.835, 4.835, 3.29], "face": "(101)", "cells_in_the_ending": 1, "outer_planes_before_relaxing": "F₂, Mn₂ at 0.8 Å, F₂ at 1.7 Å, F₂ at 2.7 Å", "on_the_relaxed_bare_face": "each element's outermost atom lies at a depth of 0.0 Å for F and 0.8 Å for Mn", "space_group_note": "The group is that without the spins. The cell was relaxed in a magnetic order of lower symmetry.", "hse06_gap_eV": 4.82, "r2scan_rvv10_gap_without_spin_orbit_coupling_eV": 2.88, "spin_orbit_coupling_included": false, "bare_ionisation_energy_eV": 7.1, "bare_electron_affinity_eV": 2.28}, "film": {"formula": "CaNb2O4", "space_group": "Pbcm", "lattice_lengths_A": [5.048, 11.88, 5.831], "face": "(010)", "cells_in_the_ending": 1, "outer_planes_before_relaxing": "Ca, O₄ at 1.6 Å, Nb₄ at 2.9 Å (the cut goes through a plane of Ca₂, and leaves it partly filled, with Ca)", "on_the_relaxed_bare_face": "each element's outermost atom lies at a depth of 0.0 Å for Ca, 1.4 Å for O and 2.7 Å for Nb", "note": "The lattice lengths are the unstrained crystal's, and the bare levels the strained film's.", "hse06_gap_eV": 2.09, "r2scan_rvv10_gap_without_spin_orbit_coupling_eV": 1.5, "spin_orbit_coupling_included": true, "bare_ionisation_energy_eV": 2.12, "bare_electron_affinity_eV": 0.02}, "fit": "1 cell of CaNb₂O₄(010) on 1 of MnF₂(101), with [100] along [010], in 28.3 Å² and 98 atoms; the film is strained by +0.3% and −4.2% in the plane and +0.8% along its normal", "values": {"valence_offset_eV": 4.52, "conduction_offset_eV": 1.8, "work_of_separation_J_per_m2": 0.76, "shortest_distance_across_A": 2.36, "interface_dipole_eV": -0.46, "alignment": "staggered (type II), with the lower conduction edge in MnF₂ and the higher valence edge in CaNb₂O₄"}, "standard_errors": {"valence_offset_eV": 0.2, "conduction_offset_eV": 0.2, "interface_dipole_eV": 0.2}, "definitions": {"valence_offset_eV": "The film's valence edge less the substrate's.", "conduction_offset_eV": "The film's conduction edge less the substrate's.", "work_of_separation_J_per_m2": "The energy to part the interface into two relaxed slabs, with the film still strained.", "shortest_distance_across_A": "The shortest distance between an atom of the substrate and one of the film.", "interface_dipole_eV": "How far joining raises the film's levels against the substrate's, from where a common vacuum level puts them.", "standard_errors": "Rough allowances for tied endings, a field in a slab, charge in r²SCAN's bands or a semimetal's gap on the k-mesh. They aren't statistical, and leave out the method's own error."}, "search": ["the learned potential PET-MAD, with D3's dispersion, relaxed 32 placings of 2 pairs of endings, and has a work of separation of 1.62 J/m² for this one", "MnF₂ ends, before relaxing and in one cell of its face, in F₂, Mn₂ at 0.8 Å, F₂ at 1.7 Å, F₂ at 2.7 Å", "CaNb₂O₄ ends, before relaxing and in one cell of its face, in Ca, O₄ at 1.6 Å, Nb₄ at 2.9 Å (the cut goes through a plane of Ca₂, and leaves it partly filled, with Ca)", "the potential has no spin, and was given Zn in place of Mn", "in the search, magnetic MnF₂ kept its bulk's structure throughout"], "other_endings": ["in the same DFT with CaNb₂O₄ ending in Ca, O₄ at 1.7 Å, Nb₄ at 3.0 Å (the cut goes through a plane of Ca₂, and leaves it partly filled, with Ca), which ranks 0.05 J/m² behind: valence offset +4.46 eV, conduction offset +1.73 eV, dipole −0.42 eV and work of separation 0.78 J/m², with a bare ionisation energy of 2.22 eV for CaNb₂O₄ and Ca–F nearest across (its joined cell's furthest atom, of Ca, moved 0.25 Å; less sure, for charge in r²SCAN's own bands and states deep in a bare slab's gap)"], "bonding": "shortest distance across 2.36 Å (Ca–F, the film's atom first); contacts within 1.17 times their covalent radii and 0.7 Å of both atoms' shortest: Ca–F 7.1 per nm² at 2.36 Å", "magnetism": ["bulk MnF₂ is antiferromagnetic, with 4.6 µB on Mn, which came lowest from 7 collinear starts in VASP's r²SCAN before it was relaxed, by 15 meV for each magnetic atom; longer and non-collinear orders weren't tried, and the real crystal's may differ", "in our DFT code's spheres, which differ from VASP's, its magnetic atoms nearest the interface have 4.1 µB on Mn, against 4.1 µB on Mn at the bare face; inside the slab they have 4.2 µB on Mn", "MnF₂'s cells are counted as magnetic ones, and its slab's moments needn't cancel", "with spins started as in the bulk, the joined cell has 0.0 µB, and its parts 0.0"], "moments_of_the_structures_atoms_bohr_magnetons": [0.0, -0.0, 4.17, -4.17, -0.03, 0.03, -0.03, 0.03, 4.2, -4.2, -0.03, 0.03, -0.03, 0.03, 4.2, -4.2, -0.03, 0.03, -0.03, 0.03, 4.2, -4.2, -0.03, 0.03, -0.03, 0.03, 4.2, -4.2, -0.03, 0.03, -0.03, 0.03, 4.18, -4.19, -0.04, 0.03, -0.02, 0.01, 4.13, -4.09, -0.0, 0.01, 0.0, -0.0, -0.0, 0.0, -0.0, -0.0, -0.0, -0.0, -0.0, -0.0, -0.0, -0.0, 0.0, 0.0, 0.0, 0.0, 0.0, 0.0, 0.0, 0.0, 0.0, 0.0, 0.0, 0.0, 0.0, 0.0, 0.0, 0.0, -0.0, 0.0, 0.0, 0.0, 0.0, -0.0, 0.0, 0.0, 0.0, -0.0, 0.0, -0.0, -0.0, -0.0, -0.0, -0.0, -0.0, -0.0, -0.0, -0.0, -0.01, -0.01, -0.0, -0.0, -0.0, 0.0, -0.0, 0.0], "structure": {"cell_A": [[4.835, 0.0, 0.0], [0.0, 5.848, 0.0], [0.0, 0.0, 57.6]], "symbols": "F F Mn Mn F F F F Mn Mn F F F F Mn Mn F F F F Mn Mn F F F F Mn Mn F F F F Mn Mn F F F F Mn Mn F F Ca O O O O Nb Nb Nb Nb O O O O Ca Ca O O O O Nb Nb Nb Nb O O O O Ca Ca O O O O Nb Nb Nb Nb O O O O Ca Ca O O O O Nb Nb Nb Nb O O O O Ca", "substrate_atoms": 42, "positions_from_the_learned_potential_A": [[1.47, 4.04, 7.24], [0.95, 1.11, 7.24], [4.84, 5.25, 8.06], [2.42, 2.33, 8.06], [3.37, 0.62, 8.89], [3.89, 3.55, 8.89], [1.47, 2.19, 9.96], [0.95, 5.11, 9.96], [4.84, 3.4, 10.78], [2.42, 0.48, 10.78], [3.37, 4.62, 11.61], [3.89, 1.69, 11.61], [1.47, 0.34, 12.68], [0.95, 3.26, 12.68], [0.0, 1.55, 13.5], [2.42, 4.48, 13.5], [3.37, 2.77, 14.33], [3.89, 5.69, 14.33], [1.47, 4.34, 15.4], [0.95, 1.41, 15.4], [0.0, 5.55, 16.22], [2.42, 2.63, 16.22], [3.37, 0.92, 17.05], [3.89, 3.84, 17.05], [1.47, 2.49, 18.12], [0.95, 5.41, 18.12], [0.0, 3.7, 18.94], [2.42, 0.78, 18.94], [3.37, 4.92, 19.77], [3.89, 1.99, 19.77], [1.47, 0.64, 20.84], [0.95, 3.56, 20.84], [0.0, 1.85, 21.66], [2.42, 4.77, 21.66], [3.37, 3.07, 22.49], [3.89, 0.14, 22.49], [1.47, 4.63, 23.56], [0.95, 1.71, 23.56], [0.0, 0.0, 24.38], [2.42, 2.92, 24.38], [3.37, 1.22, 25.21], [3.89, 4.14, 25.21], [1.2, 5.51, 50.36], [0.46, 1.12, 48.89], [0.46, 4.05, 48.89], [2.87, 5.51, 48.9], [2.85, 2.59, 48.83], [4.48, 5.51, 47.6], [2.08, 4.04, 47.57], [2.08, 1.13, 47.57], [4.48, 2.59, 47.61], [2.86, 5.51, 46.28], [2.9, 2.59, 46.27], [0.44, 1.12, 46.25], [0.44, 4.06, 46.25], [1.32, 2.59, 44.64], [4.35, 5.51, 44.57], [0.38, 1.15, 42.96], [0.39, 4.03, 42.96], [2.8, 5.51, 42.93], [2.79, 2.59, 42.89], [1.18, 5.51, 41.65], [3.59, 4.05, 41.61], [3.59, 1.13, 41.61], [1.18, 2.59, 41.57], [2.79, 5.51, 40.33], [2.8, 2.59, 40.29], [0.39, 1.11, 40.26], [0.39, 4.07, 40.26], [4.36, 2.59, 38.65], [1.33, 5.51, 38.58], [0.46, 1.15, 36.97], [0.46, 4.03, 36.97], [2.88, 5.51, 36.94], [2.89, 2.59, 36.9], [4.5, 5.51, 35.66], [2.09, 4.05, 35.62], [2.09, 1.13, 35.62], [4.5, 2.59, 35.59], [2.89, 5.51, 34.34], [2.88, 2.59, 34.3], [0.46, 1.11, 34.28], [0.46, 4.07, 34.28], [1.32, 2.59, 32.66], [4.35, 5.51, 32.59], [0.4, 1.13, 30.99], [0.4, 4.03, 31.0], [2.78, 5.5, 30.97], [2.81, 2.58, 30.96], [1.2, 5.5, 29.63], [3.59, 4.05, 29.67], [3.59, 1.11, 29.66], [1.19, 2.58, 29.63], [2.83, 5.5, 28.43], [2.81, 2.58, 28.36], [0.38, 1.12, 28.37], [0.38, 4.03, 28.38], [4.42, 2.58, 26.78]], "relaxed_positions_A": [[1.47, 4.04, 7.24], [0.95, 1.11, 7.24], [4.84, 5.25, 8.06], [2.42, 2.33, 8.06], [3.37, 0.62, 8.89], [3.89, 3.55, 8.89], [1.47, 2.19, 9.96], [0.95, 5.11, 9.96], [4.84, 3.4, 10.78], [2.42, 0.48, 10.78], [3.37, 4.62, 11.61], [3.89, 1.69, 11.61], [1.47, 0.34, 12.68], [0.95, 3.26, 12.68], [0.0, 1.55, 13.5], [2.42, 4.48, 13.5], [3.37, 2.77, 14.33], [3.89, 5.69, 14.33], [1.47, 4.34, 15.4], [0.95, 1.41, 15.4], [0.0, 5.55, 16.22], [2.42, 2.63, 16.22], [3.37, 0.92, 17.05], [3.89, 3.84, 17.05], [1.47, 2.49, 18.12], [0.95, 5.41, 18.12], [0.0, 3.7, 18.94], [2.42, 0.78, 18.94], [3.37, 4.92, 19.77], [3.89, 1.99, 19.77], [1.46, 0.63, 20.83], [0.94, 3.55, 20.85], [0.0, 1.82, 21.67], [2.39, 4.78, 21.66], [3.34, 3.04, 22.43], [3.87, 0.12, 22.5], [1.47, 4.6, 23.6], [0.97, 1.62, 23.59], [-0.08, -0.1, 24.41], [2.44, 2.85, 24.29], [3.53, 1.34, 25.2], [3.91, 4.04, 25.14], [1.21, 5.53, 50.43], [0.46, 1.13, 48.96], [0.46, 4.07, 48.96], [2.88, 5.53, 48.97], [2.86, 2.6, 48.9], [4.49, 5.52, 47.67], [2.09, 4.06, 47.64], [2.09, 1.15, 47.64], [4.48, 2.6, 47.67], [2.87, 5.53, 46.35], [2.9, 2.6, 46.34], [0.44, 1.14, 46.31], [0.44, 4.07, 46.31], [1.33, 2.6, 44.71], [4.36, 5.53, 44.64], [0.39, 1.16, 43.02], [0.39, 4.05, 43.03], [2.81, 5.53, 43.0], [2.8, 2.6, 42.96], [1.19, 5.53, 41.71], [3.6, 4.07, 41.68], [3.6, 1.14, 41.68], [1.19, 2.6, 41.64], [2.8, 5.53, 40.4], [2.81, 2.6, 40.36], [0.39, 1.12, 40.33], [0.39, 4.09, 40.33], [4.36, 2.6, 38.72], [1.33, 5.53, 38.65], [0.47, 1.16, 37.04], [0.47, 4.05, 37.04], [2.88, 5.53, 37.01], [2.9, 2.6, 36.97], [4.5, 5.53, 35.73], [2.1, 4.07, 35.69], [2.1, 1.14, 35.69], [4.5, 2.6, 35.65], [2.9, 5.53, 34.41], [2.88, 2.6, 34.37], [0.47, 1.12, 34.34], [0.47, 4.09, 34.34], [1.33, 2.6, 32.73], [4.36, 5.53, 32.66], [0.4, 1.15, 31.07], [0.4, 4.06, 31.07], [2.79, 5.53, 31.03], [2.8, 2.61, 31.01], [1.2, 5.53, 29.71], [3.59, 4.08, 29.73], [3.59, 1.14, 29.73], [1.19, 2.61, 29.7], [2.82, 5.53, 28.49], [2.81, 2.61, 28.42], [0.38, 1.15, 28.42], [0.38, 4.06, 28.42], [4.43, 2.62, 26.95]], "largest_force_eV_per_A": 0.068}, "notes_on_the_results": {"warnings": ["Alone, the slab of CaNb₂O₄ has states deep in its gap, as a face that isn't fully reconstructed does. Its bare levels, the dipole and the work may therefore be far from a real surface's, and so may the line-up where the crystals hardly bond.", "In r²SCAN's narrower gaps the two crystals' bands overlap, so charge that passes between them may make the offsets too small."]}, "run_times": ["structure search with the learned potential PET-MAD and D3 (98 atoms): 195 s on 16 vCPUs (Intel Xeon).", "r²SCAN+rVV10 potentials and edges of a bulk crystal in our DFT code, 2 runs (6 to 28 atoms): 6 to 12 s each on 16 vCPUs (AMD EPYC, Intel Xeon).", "HSE06 band edges of a bulk crystal in our DFT code (6 atoms): 20 s on 16 vCPUs (Intel Xeon).", "HSE06 band edges of a bulk crystal in our DFT code (28 atoms): 9 s on 60 vCPUs (AMD EPYC).", "r²SCAN+rVV10 relaxation of a slab in our DFT code, 7 runs (56 to 98 atoms): 352 to 6,773 s each on 16 vCPUs (Intel Xeon).", "r²SCAN+rVV10 single point of a slab in our DFT code, 4 runs (56 to 98 atoms): 176 to 4,748 s each on 16 vCPUs (Intel Xeon).", "r²SCAN+rVV10 relaxation of a slab in our DFT code (42 atoms): 89 s on 16 vCPUs (AMD EPYC).", "r²SCAN+rVV10 single point of a slab in our DFT code (42 atoms): 71 s on 16 vCPUs (AMD EPYC)."]}